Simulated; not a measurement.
{"film": "amorphous Ga–Sn oxide (Ga:Sn = 1:1)", "atoms_in_a_cell": {"Ga": 28, "Sn": 28, "O": 98}, "method": "Plane-wave PAW calculations in our DFT code, on periodic amorphous cells of 52 to 72 metal atoms, which a learned potential quenched and r²SCAN relaxed. The other methods are single points there, and the nuclei are at rest. DD-PBE0 has 1/ε∞ of exact exchange, and HISS is a double range-separated hybrid. DD-RSH-CAM has Thomas and Fermi's range here, counting any filled outer d shells, which isn't fitted to ε(q) as the published method's is. In the gaps that share is 0.279 and that range 1.29 Å⁻¹, while for ε∞ DD-PBE0's share is 1.11 over r²SCAN's ε∞ of the cell. The structures are from the one k-point (¼, ¼, ¼), and the levels and masses from a 2×2×2 mesh that includes Γ. Permittivities are by perturbation theory, with the field on a shifted 2×2×2 mesh in r²SCAN, and at that one k-point in DD-PBE0, which lowered a hybrid's ε∞ by 1% in a cell of InGaZnO₄. The middle of the smooth cutoff is at 540 eV, or 510 in the hybrids and 570 in TASK, and the ageing's trials were at 330.", "film's_making": "The film is modelled by 6 cubic and periodic cells of 154 atoms, with no surface and no hydrogen of their own. They're fully oxidised (Ga at +3, Sn at +4), so no cation dopes them, and they have no carriers. A learned potential cooled each from a melt, at 30 K/ps from 1,900 to 700 K, at no pressure. Its cations began mixed at random, and cells so small can't show whether they would separate. r²SCAN relaxed the cells to zero pressure, though a cube keeps a shear stress, mostly of 1 to 2 GPa, and aged them: it put a vacancy (neutral, and +2) or a proton at each O, or a hydride beside each metal atom, relaxed, undid that and relaxed again, and kept forms that were over 0.04 eV lower with no O–O or metal–metal bond. A wider search can still find lower ones. A sputtered or ALD film isn't made so, and its structure may differ.", "definitions": "The gap is from the highest filled level to the lowest empty one. The former is a localised tail state, so it isn't a Tauc gap. An edge's zero is the electrostatic potential within 0.5 Å of the O nuclei, less the free atom's, as a mean. It depends on the PAW datasets, so only changes between films in one method mean anything. Those aren't band offsets, since the zero moves with O's neighbours, as a core level does. The mass is the mean of three at the conduction band's minimum, with no carriers. The ions' part is harmonic and at fixed strain, and one soft mode can raise it greatly, so a film's is its cells' median. A metal atom is bonded to each O within 2.4 Å for Ga and 2.6 Å for Sn. The number of atoms that a state is spread over is the inverse of the sum of their shares' squares. Bragg strength is the mean of the three largest |⟨exp(ik·r)⟩|², and crystal-like atoms are counted by Steinhardt's q₆, each for the more ordered of the cations and the anions. A cell that passed 0.35 or 25% was dropped.", "known_errors": "The following tests are of the same methods in amorphous In–Ga–Zn oxides, and not in this film. In one cell of InGaZnO₄, Γ alone gave gaps within 0.05 eV (1.1%) of this mesh's in r²SCAN, TASK, HSE06, PBE0, DD-RSH-CAM and G₀W₀, and finer meshes raised r²SCAN's ε∞ by 0.4%. G₀W₀'s gap there, at Γ, was 21% wider from HSE06 than from r²SCAN. Before any ageing, eight cells of InGaZnO₄ that were three times as large had mean gaps at Γ 11 ± 4% narrower in r²SCAN and 7 ± 2% in HSE06 than eight of 168 atoms (with standard errors). So the gap isn't converged in size, probably since a larger cell holds a deeper tail state. In r²SCAN those cells were 1.3 ± 0.8% denser, and their mean bonds 0.1 to 0.2% longer. For ten cells drawn at random across the films, r²SCAN in VASP (at 600 eV, with its own PAW datasets) gave gaps at Γ 1.2 to 2.7% narrower than our DFT code's, and pressures of 0.8 to 1.1 GPa, which our DFT code's stiffnesses turn into 0.8 to 1.2% more volume. With harder datasets, at 750 eV and Γ alone, one of them had −0.6 GPa.", "lab_check": "Measured amorphous oxides with Sn, Si or Mg were compared with the nearest of our films, or with a mean of two. Films with W, Al, Hf or any other added cation weren't checked, nor were any masses, edges or permittivities. Four densities, of In–Si and In–Sn oxides, were 7.2% off in r²SCAN (root mean square), and their changes by 60% of the measured ones, which misses our bars of 5 and 50%. In–Si's three were 5 to 9% too high and In–Sn's 4% too low, but they were measured in different ways. With no bar set, ours were 16 and 21% denser than an ALD Sn–Zn oxide and SnO₂ from solution. The peaks of nine In–O, Sn–O and Zn–O bond lengths were 0.8% off (root mean square), within our bar of 2%. Against six measured gaps of oxides with Sn or Mg, HSE06's were 17 to 45% too narrow (31% on average), which misses our bar of 15%, r²SCAN's 63% and TASK's 36%, while DD-RSH-CAM's were on average 18% too wide. HISS's and DD-PBE0's were 12 and 15% off, either way (root mean squares). No method gave the changes from film to film better than guessing none, though the papers' ways of reading a gap differ by about as much as their films do. A measured gap is an extrapolated onset, which leaves out the tail states that set these.", "cell": 1, "structure_in_r²SCAN": {"cube's_side_Å": 12.3987, "positions_Å": ["Ga 11.266 10.075 0.397", "Ga 2.051 6.801 3.979", "Ga 7.845 2.453 9.915", "Ga 3.023 4.514 0.539", "Ga 1.390 12.299 0.966", "Ga 5.104 4.208 10.145", "Ga 3.989 2.041 3.222", "Ga 4.786 5.397 3.262", "Ga 6.111 3.555 1.825", "Ga 2.402 11.457 8.836", "Ga 5.817 8.074 1.323", "Ga 11.948 8.882 7.409", "Ga 10.400 8.579 10.107", "Ga 0.914 10.034 10.886", "Ga 7.684 5.997 5.920", "Ga 7.678 8.075 8.587", "Ga 6.590 2.930 5.133", "Ga 9.291 11.904 2.456", "Ga 9.358 3.527 6.956", "Ga 5.171 7.782 4.652", "Ga 11.751 0.256 9.505", "Ga 4.156 6.927 11.333", "Ga 10.502 3.499 4.275", "Ga 1.785 5.155 6.785", "Ga 1.184 1.607 6.983", "Ga 10.312 6.268 7.976", "Ga 4.164 3.042 7.377", "Ga 9.161 10.757 8.182", "Sn 9.343 2.705 0.888", "Sn 2.747 9.146 6.368", "Sn 5.585 9.996 7.681", "Sn 8.544 8.555 3.653", "Sn 1.177 1.946 3.534", "Sn 5.546 12.160 10.395", "Sn 11.870 9.352 3.178", "Sn 0.632 11.505 5.542", "Sn 9.397 0.069 11.459", "Sn 12.343 3.643 8.855", "Sn 1.209 7.418 0.705", "Sn 0.240 2.464 11.879", "Sn 1.603 7.208 9.364", "Sn 6.188 0.709 0.666", "Sn 4.129 0.227 5.483", "Sn 3.032 10.374 3.284", "Sn 8.483 8.698 0.021", "Sn 7.072 1.039 7.304", "Sn 8.917 5.635 2.386", "Sn 6.401 10.608 3.034", "Sn 7.394 5.403 11.755", "Sn 11.491 6.556 4.830", "Sn 9.691 0.506 5.477", "Sn 3.660 10.066 0.277", "Sn 4.677 6.431 7.697", "Sn 10.588 5.753 11.319", "Sn 3.196 1.919 10.691", "Sn 12.361 4.699 1.857", "O 1.888 1.176 12.082", "O 10.574 4.447 8.047", "O 7.912 4.190 5.937", "O 6.053 4.045 3.703", "O 3.610 0.228 9.590", "O 0.508 1.145 5.252", "O 11.061 11.466 5.862", "O 12.201 3.459 3.510", "O 5.575 11.980 6.853", "O 10.441 9.424 8.278", "O 8.319 6.558 4.232", "O 9.382 4.860 0.422", "O 11.584 4.039 10.681", "O 10.961 5.811 2.888", "O 2.987 8.594 4.327", "O 9.121 2.132 11.214", "O 2.649 3.271 3.374", "O 3.686 3.708 11.456", "O 10.713 10.638 2.174", "O 7.175 9.391 1.480", "O 4.718 8.391 12.233", "O 9.926 11.912 9.551", "O 6.737 1.006 9.255", "O 1.007 3.446 7.121", "O 0.505 10.935 0.177", "O 0.877 8.868 8.683", "O 8.995 7.632 1.926", "O 0.981 5.516 8.523", "O 7.127 5.111 1.425", "O 5.432 5.659 11.341", "O 12.010 8.568 1.341", "O 3.132 1.658 6.638", "O 4.989 1.965 1.723", "O 5.147 11.383 12.304", "O 7.361 2.426 1.029", "O 4.461 4.574 1.675", "O 9.417 10.512 12.337", "O 7.086 7.328 12.355", "O 6.802 3.645 10.805", "O 7.165 12.225 2.166", "O 8.473 2.454 8.166", "O 0.438 1.015 1.997", "O 3.738 6.209 4.477", "O 11.994 1.646 8.299", "O 1.321 2.704 10.117", "O 7.754 1.443 5.435", "O 10.427 8.456 4.363", "O 2.784 7.265 7.176", "O 12.168 5.938 0.234", "O 7.384 12.371 11.556", "O 3.565 4.746 6.955", "O 10.127 7.702 11.863", "O 8.509 8.757 10.109", "O 1.019 5.771 5.249", "O 2.733 11.045 5.399", "O 2.761 6.255 12.358", "O 4.823 11.315 4.047", "O 8.556 6.764 7.479", "O 6.665 8.950 4.277", "O 5.834 8.000 8.412", "O 2.835 0.666 3.812", "O 5.181 1.700 4.572", "O 9.602 0.664 0.981", "O 2.758 10.242 10.914", "O 9.250 3.634 2.865", "O 8.798 5.643 10.371", "O 4.748 9.659 2.166", "O 4.164 2.879 9.177", "O 10.320 2.414 5.796", "O 1.379 3.691 0.774", "O 2.377 8.896 1.451", "O 8.453 10.608 3.638", "O 3.437 10.173 7.986", "O 11.469 9.787 10.921", "O 1.490 6.063 2.308", "O 1.379 12.178 7.337", "O 5.918 6.541 5.953", "O 0.718 9.546 6.164", "O 5.534 7.062 2.846", "O 9.915 0.783 3.589", "O 0.438 7.822 4.000", "O 11.395 7.217 6.777", "O 11.476 0.875 11.240", "O 3.523 6.822 9.615", "O 5.866 2.637 6.868", "O 2.931 11.507 1.599", "O 0.883 10.727 3.616", "O 11.095 6.894 9.552", "O 5.713 5.091 8.627", "O 1.139 8.020 11.156", "O 5.075 1.413 11.457", "O 11.304 3.126 0.870", "O 10.405 5.002 5.391", "O 0.767 11.504 9.694", "O 5.934 10.509 9.525", "O 8.705 12.164 7.085", "O 7.702 9.704 7.602", "O 4.773 9.020 6.095"], "greatest_shear_stress_from_being_held_cubic_GPa": 1.7}, "network_in_r²SCAN": {"percent_of_atoms_by_their_number_of_bonds": {"Ga": {"4": 54, "5": 43, "6": 4}, "Sn": {"5": 18, "6": 79, "7": 4}, "O": {"2": 9, "3": 86, "4": 5}}, "bonds'_quartiles_Å": {"Ga–O": [1.849, 1.878, 1.936], "Sn–O": [2.027, 2.074, 2.13]}, "percent_of_linked_polyhedra_that_share": {"a corner": 79, "an edge": 20, "a face": 1}, "radius_of_a_cell's_widest_void_to_the_nuclei_Å": 2.3, "Bragg_strength": 0.17, "percent_of_crystal-like_atoms": 2, "mean_Bader_charges_e": {"Ga": 1.98, "Sn": 2.56, "O": -1.3}}, "edge_states_in_HSE06": {"highest_filled": {"atoms_that_it_is_spread_over": 2, "percent_on": {"Ga": 2, "Sn": 2, "O": 96}}, "lowest_empty": {"atoms_that_it_is_spread_over": 128, "percent_on": {"Ga": 15, "Sn": 30, "O": 55}}}, "warnings_on_these_values": ["DD-PBE0's ε∞: coarse_field_mesh"], "values": {"gap, in eV": {"r²SCAN": 1.47, "TASK": 2.36, "HSE06": 2.53, "HISS": 3.53, "DD-PBE0": 3.52, "DD-RSH-CAM": 4.27}, "valence edge against a reference at the O atoms, in eV": {"r²SCAN": -10.08, "TASK": -10.58, "HSE06": -10.86, "HISS": -11.92, "DD-PBE0": -11.48, "DD-RSH-CAM": -12.21}, "conduction edge against a reference at the O atoms, in eV": {"r²SCAN": -8.62, "TASK": -8.23, "HSE06": -8.33, "HISS": -8.39, "DD-PBE0": -7.96, "DD-RSH-CAM": -7.95}, "electron's effective mass, in m₀": {"r²SCAN": 0.251, "TASK": 0.304, "HSE06": 0.267}, "optical permittivity ε∞": {"r²SCAN": 3.95, "DD-PBE0": 3.59}, "ions' part of the static permittivity": {"r²SCAN": 8.6}, "density, in g/cm³": {"r²SCAN": 5.96}, "mean Ga–O bond, in Å": {"r²SCAN": 1.905}, "mean Sn–O bond, in Å": {"r²SCAN": 2.084}, "mean number of bonds of Ga": {"r²SCAN": 4.5}, "mean number of bonds of Sn": {"r²SCAN": 5.86}, "mean number of bonds of O": {"r²SCAN": 2.96}}, "ageing_in_r²SCAN": {"trials": 991, "distinct_lower_forms_found,_summed_over_their_rounds": 8, "lower_forms_taken": 4, "each_cell's_fall_in_energy_eV": [1.71], "like_trials_afterwards_at_random_sites": 24, "falls_of_over_0.04_eV_in_those": []}, "note_on_the_runs": "A run of the ageing, or of its test, holds up to about 50 relaxations, of which only the longest gives the steps and atoms below. A figure in a warning there is one run's.", "run_times": ["anneals by molecular dynamics, and relaxations with a learned potential, and not DFT, 3 runs (154 atoms): 132 to 997 s each on one shared H100.", "r²SCAN relaxation of the atoms and the volume, in our DFT code, 3 runs (154 atoms): 64 to 81 s each on 16 vCPUs (AMD EPYC).", "rough r²SCAN relaxations that age the cell, in our DFT code, 331 runs (153 to 155 atoms): 185 to 2,267 s each on 8 vCPUs (AMD EPYC, Intel Xeon).", "r²SCAN relaxations of the ageing's lower forms, in our DFT code, 2 runs (154 atoms): 93 to 104 s each on 16 vCPUs (AMD EPYC, Intel Xeon).", "permittivities by perturbation theory, in r²SCAN and then DD-PBE0, in our DFT code (154 atoms): 67 s on one H100.", "single points in r²SCAN, TASK, HSE06, HISS, DD-PBE0, DD-RSH-CAM, with the search for lower states, in our DFT code (154 atoms): 149 s on one H100.", "effective masses by perturbation theory, in r²SCAN, TASK and HSE06, in our DFT code (154 atoms): 20 s on one H100.", "r²SCAN relaxations that test the cell's ageing, in our DFT code (153 atoms): 4,989 s on 16 vCPUs (Intel Xeon)."]}